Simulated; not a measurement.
{"series": "Whole layers of Ti", "what_changes": "the substrate", "about": "These values are gathered from the members' own records, and the series may have further members that aren't given here. A pair of members is compared in the methods that have both. The methods disagree on it if two put it in opposite orders, each by more than any stated margin, and it's otherwise too close to tell if one is within that margin. Signs are counted likewise. A percentage is null where the mean size is within the margin. Agreement between methods doesn't show that they're right.", "quantities": [{"quantity": "layer 1's energy per atom over the bulk metal, in eV", "methods_and_checks": ["Slab DFT in our DFT code, on pseudomorphic layers in the face's smallest cell, whose stacking r²SCAN+rVV10 chose and each method relaxed (VASP's values are single points). A negative first layer wets. This method missed our own mark against measurements. In r²SCAN+rVV10 the first layer's sign gave the observed growth in 29 of 35 pairs, and wrongly said 'wets' in 1 and 'does not wet' in 5, while guessing that metals alone are wetted gets 29. Most of the latter misses are cobalt's. Real growth needn't be in equilibrium, and no nitride or carbide was among those pairs. On twelve of their own faces, metals' layers, which should be zero, were within 0.04 eV of it (about 1% of their cohesive energies). The smallest cell can hold a layer that isn't stable. "], "members": [{"member": "Ag(100)", "r²SCAN+rVV10": 0.68, "PBEsol": 0.81, "rev-vdW-DF2": 0.85, "RPBE": 0.91}, {"member": "Ag(110)", "r²SCAN+rVV10": 0.94, "PBEsol": 0.97, "rev-vdW-DF2": 1.02, "RPBE": 1.17}, {"member": "Ag(111)", "r²SCAN+rVV10": 0.73, "PBEsol": 0.69, "rev-vdW-DF2": 0.72, "RPBE": 0.82}, {"member": "Al(100)", "r²SCAN+rVV10": 0.13, "PBEsol": 0.19, "rev-vdW-DF2": 0.24, "RPBE": 0.16}, {"member": "Al(110)", "r²SCAN+rVV10": 0.33, "PBEsol": 0.38, "rev-vdW-DF2": 0.43, "RPBE": 0.33}, {"member": "Al(111)", "r²SCAN+rVV10": 0.34, "PBEsol": 0.38, "rev-vdW-DF2": 0.4, "RPBE": 0.34}, {"member": "Au(100)", "r²SCAN+rVV10": 0.0, "PBEsol": 0.19, "rev-vdW-DF2": 0.23, "RPBE": 0.3}, {"member": "Au(110)", "r²SCAN+rVV10": -0.18, "PBEsol": -0.05, "rev-vdW-DF2": -0.02, "RPBE": 0.14}, {"member": "Au(111)", "r²SCAN+rVV10": 0.26, "PBEsol": 0.29, "rev-vdW-DF2": 0.3, "RPBE": 0.39}, {"member": "Fe(100)", "note": "Its own record lists doubts.", "r²SCAN+rVV10": -0.39, "PBEsol": -0.72, "rev-vdW-DF2": -0.64, "RPBE": -0.44}, {"member": "Hf(0001)", "note": "Its own record lists doubts.", "r²SCAN+rVV10": 0.08, "PBEsol": 0.2, "rev-vdW-DF2": 0.2, "RPBE": 0.14}, {"member": "Ir(100)", "r²SCAN+rVV10": -1.28, "PBEsol": -1.1, "rev-vdW-DF2": -1.07, "RPBE": -0.96}, {"member": "Ir(110)", "r²SCAN+rVV10": -2.08, "PBEsol": -1.92, "rev-vdW-DF2": -1.88, "RPBE": -1.71}, {"member": "Ir(111)", "r²SCAN+rVV10": -0.64, "PBEsol": -0.58, "rev-vdW-DF2": -0.59, "RPBE": -0.46}, {"member": "Mg(0001)", "note": "Its own record lists doubts.", "r²SCAN+rVV10": 1.1, "PBEsol": 1.27, "rev-vdW-DF2": 1.24, "RPBE": 1.08}, {"member": "Mo(100)", "note": "Its own record lists doubts.", "r²SCAN+rVV10": -1.32, "PBEsol": -1.26, "rev-vdW-DF2": -1.21, "RPBE": -1.13}, {"member": "Mo(110)", "note": "Its own record lists doubts.", "r²SCAN+rVV10": -0.56, "PBEsol": -0.55, "rev-vdW-DF2": -0.54, "RPBE": -0.45}, {"member": "Nb(100)", "r²SCAN+rVV10": -0.49, "PBEsol": -0.53, "rev-vdW-DF2": -0.5, "RPBE": -0.44}, {"member": "Nb(110)", "r²SCAN+rVV10": -0.16, "PBEsol": -0.09, "rev-vdW-DF2": -0.08, "RPBE": -0.08}, {"member": "Os(0001)", "r²SCAN+rVV10": -0.51, "PBEsol": -0.48, "rev-vdW-DF2": -0.48, "RPBE": -0.37}, {"member": "Pd(100)", "note": "Its own record lists doubts.", "r²SCAN+rVV10": -0.54, "PBEsol": -0.49, "rev-vdW-DF2": -0.44, "RPBE": -0.3}, {"member": "Pd(110)", "note": "Its own record lists doubts.", "r²SCAN+rVV10": -1.22, "PBEsol": -1.18, "rev-vdW-DF2": -1.13, "RPBE": -0.94}, {"member": "Pd(111)", "note": "Its own record lists doubts.", "r²SCAN+rVV10": -0.3, "PBEsol": -0.3, "rev-vdW-DF2": -0.29, "RPBE": -0.18}, {"member": "Pt(100)", "r²SCAN+rVV10": -1.2, "PBEsol": -0.99, "rev-vdW-DF2": -0.95, "RPBE": -0.85}, {"member": "Pt(110)", "note": "Its own record lists doubts.", "r²SCAN+rVV10": -2.17, "PBEsol": -1.94, "rev-vdW-DF2": -1.91, "RPBE": -1.75}, {"member": "Pt(111)", "note": "Its own record lists doubts.", "r²SCAN+rVV10": -0.71, "PBEsol": -0.62, "rev-vdW-DF2": -0.62, "RPBE": -0.51}, {"member": "Re(0001)", "r²SCAN+rVV10": -0.32, "PBEsol": -0.34, "rev-vdW-DF2": -0.34, "RPBE": -0.23}, {"member": "Rh(100)", "r²SCAN+rVV10": -0.88, "PBEsol": -0.75, "rev-vdW-DF2": -0.73, "RPBE": -0.62}, {"member": "Rh(110)", "note": "Its own record lists doubts.", "r²SCAN+rVV10": -1.59, "PBEsol": -1.55, "rev-vdW-DF2": -1.52, "RPBE": -1.35}, {"member": "Rh(111)", "note": "Its own record lists doubts.", "r²SCAN+rVV10": -0.41, "PBEsol": -0.38, "rev-vdW-DF2": -0.38, "RPBE": -0.27}, {"member": "Ru(0001)", "r²SCAN+rVV10": -0.32, "PBEsol": -0.33, "rev-vdW-DF2": -0.33, "RPBE": -0.21}, {"member": "Ta(100)", "r²SCAN+rVV10": -0.62, "PBEsol": -0.61, "rev-vdW-DF2": -0.57, "RPBE": -0.54}, {"member": "Ta(110)", "note": "Its own record lists doubts.", "r²SCAN+rVV10": -0.34, "PBEsol": -0.22, "rev-vdW-DF2": -0.21, "RPBE": -0.23}, {"member": "TiN(111), with a full layer of O in the places of the next N", "r²SCAN+rVV10": 0.43, "PBEsol": 0.45, "rev-vdW-DF2": 0.4, "RPBE": 0.66}, {"member": "V(100)", "note": "Its own record lists doubts.", "r²SCAN+rVV10": -0.48, "PBEsol": -0.51, "rev-vdW-DF2": -0.48, "RPBE": -0.42}, {"member": "W(100)", "note": "Its own record lists doubts.", "r²SCAN+rVV10": -1.75, "PBEsol": -1.62, "rev-vdW-DF2": -1.54, "RPBE": -1.51}, {"member": "W(110)", "r²SCAN+rVV10": -0.75, "PBEsol": -0.71, "rev-vdW-DF2": -0.69, "RPBE": -0.63}, {"member": "Zr(0001)", "note": "Its own record lists doubts.", "r²SCAN+rVV10": 0.26, "PBEsol": 0.32, "rev-vdW-DF2": 0.31, "RPBE": 0.24}, {"member": "bare MgO(100)", "r²SCAN+rVV10": 1.16, "PBEsol": 1.41, "rev-vdW-DF2": 1.39}, {"member": "bare TaC(100)", "r²SCAN+rVV10": -0.11, "PBEsol": -0.03, "rev-vdW-DF2": -0.03, "RPBE": 0.04}, {"member": "bare TiC(100)", "r²SCAN+rVV10": 0.0, "PBEsol": 0.14, "rev-vdW-DF2": 0.13, "RPBE": 0.17}, {"member": "bare TiN(100)", "r²SCAN+rVV10": 0.08, "PBEsol": 0.15, "rev-vdW-DF2": 0.15, "RPBE": 0.29}, {"member": "bare TiN(111), ending in Ti", "note": "Its own record lists doubts.", "r²SCAN+rVV10": -0.18, "PBEsol": -0.03, "rev-vdW-DF2": -0.07, "RPBE": -0.09}, {"member": "bare WC(0001), ending in W", "r²SCAN+rVV10": -0.37, "PBEsol": -0.32, "rev-vdW-DF2": -0.32, "RPBE": -0.26}, {"member": "bare ZrN(100)", "r²SCAN+rVV10": 0.27, "PBEsol": 0.32, "rev-vdW-DF2": 0.33, "RPBE": 0.43}, {"member": "bare cubic TaN(100)", "note": "Its own record lists doubts.", "r²SCAN+rVV10": -0.45, "PBEsol": -0.29, "rev-vdW-DF2": -0.29, "RPBE": -0.18}, {"member": "bare θ-TaN(0001), ending in Ta", "note": "Its own record lists doubts.", "r²SCAN+rVV10": -0.47, "PBEsol": -0.36, "rev-vdW-DF2": -0.35, "RPBE": -0.32}, {"member": "monolayer MoS₂", "r²SCAN+rVV10": 0.67, "PBEsol": 0.64, "rev-vdW-DF2": 0.71}, {"member": "monolayer WSe₂", "r²SCAN+rVV10": 1.56, "PBEsol": 1.54, "rev-vdW-DF2": 1.6}], "agreement": {"margin": 0.04, "PBEsol against r²SCAN+rVV10": {"on_each_member's_sign": {"agree": 45, "disagree": 0, "too_close_to_tell": 4}, "on_each_pair's_order": {"agree": 1097, "disagree": 13, "too_close_to_tell": 66}, "mean_difference": 0.0665, "mean_absolute_difference_as_percent_of_the_mean_size": 13.5, "mean_absolute_difference_in_changes_between_members_as_percent_of_their_mean_size": 10.9}, "rev-vdW-DF2 against r²SCAN+rVV10": {"on_each_member's_sign": {"agree": 45, "disagree": 0, "too_close_to_tell": 4}, "on_each_pair's_order": {"agree": 1098, "disagree": 14, "too_close_to_tell": 64}, "mean_difference": 0.0861, "mean_absolute_difference_as_percent_of_the_mean_size": 15.3, "mean_absolute_difference_in_changes_between_members_as_percent_of_their_mean_size": 10.8}, "RPBE against r²SCAN+rVV10": {"on_each_member's_sign": {"agree": 42, "disagree": 1, "too_close_to_tell": 3}, "on_each_pair's_order": {"agree": 948, "disagree": 21, "too_close_to_tell": 66}, "mean_difference": 0.16, "mean_absolute_difference_as_percent_of_the_mean_size": 26.5, "mean_absolute_difference_in_changes_between_members_as_percent_of_their_mean_size": 15.7}}}, {"quantity": "layer 2's energy per atom over the bulk metal, in eV", "methods_and_checks": ["Slab DFT in our DFT code, on pseudomorphic layers in the face's smallest cell, whose stacking r²SCAN+rVV10 chose and each method relaxed (VASP's values are single points). A negative first layer wets. This method missed our own mark against measurements. In r²SCAN+rVV10 the first layer's sign gave the observed growth in 29 of 35 pairs, and wrongly said 'wets' in 1 and 'does not wet' in 5, while guessing that metals alone are wetted gets 29. Most of the latter misses are cobalt's. Real growth needn't be in equilibrium, and no nitride or carbide was among those pairs. On twelve of their own faces, metals' layers, which should be zero, were within 0.04 eV of it (about 1% of their cohesive energies). The smallest cell can hold a layer that isn't stable. "], "members": [{"member": "Ag(100)", "r²SCAN+rVV10": -0.49, "PBEsol": -0.64, "rev-vdW-DF2": -0.62, "RPBE": -0.57}, {"member": "Ag(110)", "r²SCAN+rVV10": 0.14, "PBEsol": 0.03, "rev-vdW-DF2": 0.06, "RPBE": 0.12}, {"member": "Ag(111)", "r²SCAN+rVV10": -0.27, "PBEsol": -0.2, "rev-vdW-DF2": -0.22, "RPBE": -0.26}, {"member": "Al(100)", "r²SCAN+rVV10": -0.21, "PBEsol": -0.2, "rev-vdW-DF2": -0.2, "RPBE": -0.18}, {"member": "Al(110)", "r²SCAN+rVV10": -0.09, "PBEsol": -0.15, "rev-vdW-DF2": -0.13, "RPBE": -0.12}, {"member": "Al(111)", "r²SCAN+rVV10": -0.03, "PBEsol": -0.08, "rev-vdW-DF2": -0.1, "RPBE": -0.05}, {"member": "Au(100)", "r²SCAN+rVV10": -0.43, "PBEsol": -0.56, "rev-vdW-DF2": -0.56, "RPBE": -0.51}, {"member": "Au(110)", "r²SCAN+rVV10": 0.34, "PBEsol": 0.3, "rev-vdW-DF2": 0.33, "RPBE": 0.39}, {"member": "Au(111)", "r²SCAN+rVV10": -0.29, "PBEsol": -0.23, "rev-vdW-DF2": -0.25, "RPBE": -0.26}, {"member": "Fe(100)", "note": "Its own record lists doubts.", "r²SCAN+rVV10": 0.02, "PBEsol": 0.03, "rev-vdW-DF2": 0.02, "RPBE": 0.05}, {"member": "Hf(0001)", "note": "Its own record lists doubts.", "r²SCAN+rVV10": 0.12, "PBEsol": 0.1, "rev-vdW-DF2": 0.1, "RPBE": 0.12}, {"member": "Ir(100)", "r²SCAN+rVV10": 0.02, "PBEsol": -0.04, "rev-vdW-DF2": -0.06, "RPBE": 0.0}, {"member": "Ir(110)", "r²SCAN+rVV10": 0.38, "PBEsol": 0.3, "rev-vdW-DF2": 0.29, "RPBE": 0.36}, {"member": "Ir(111)", "r²SCAN+rVV10": 0.05, "PBEsol": 0.01, "rev-vdW-DF2": -0.02, "RPBE": 0.06}, {"member": "Mg(0001)", "note": "Its own record lists doubts.", "r²SCAN+rVV10": -0.14, "PBEsol": -0.2, "rev-vdW-DF2": -0.18, "RPBE": -0.19}, {"member": "Mo(100)", "note": "Its own record lists doubts.", "r²SCAN+rVV10": -0.01, "PBEsol": -0.02, "rev-vdW-DF2": -0.03, "RPBE": 0.0}, {"member": "Mo(110)", "note": "Its own record lists doubts.", "r²SCAN+rVV10": 0.04, "PBEsol": 0.08, "rev-vdW-DF2": 0.07, "RPBE": 0.09}, {"member": "Nb(100)", "r²SCAN+rVV10": 0.22, "PBEsol": 0.19, "rev-vdW-DF2": 0.18, "RPBE": 0.2}, {"member": "Nb(110)", "r²SCAN+rVV10": 0.03, "PBEsol": -0.01, "rev-vdW-DF2": -0.02, "RPBE": 0.02}, {"member": "Os(0001)", "r²SCAN+rVV10": 0.07, "PBEsol": 0.03, "rev-vdW-DF2": 0.02, "RPBE": 0.09}, {"member": "Pd(100)", "note": "Its own record lists doubts.", "r²SCAN+rVV10": -0.27, "PBEsol": -0.31, "rev-vdW-DF2": -0.34, "RPBE": -0.33}, {"member": "Pd(110)", "note": "Its own record lists doubts.", "r²SCAN+rVV10": 0.42, "PBEsol": 0.33, "rev-vdW-DF2": 0.33, "RPBE": 0.4}, {"member": "Pd(111)", "note": "Its own record lists doubts.", "r²SCAN+rVV10": -0.07, "PBEsol": -0.08, "rev-vdW-DF2": -0.11, "RPBE": -0.09}, {"member": "Pt(100)", "r²SCAN+rVV10": -0.16, "PBEsol": -0.26, "rev-vdW-DF2": -0.28, "RPBE": -0.22}, {"member": "Pt(110)", "note": "Its own record lists doubts.", "r²SCAN+rVV10": 0.47, "PBEsol": 0.4, "rev-vdW-DF2": 0.4, "RPBE": 0.47}, {"member": "Pt(111)", "note": "Its own record lists doubts.", "r²SCAN+rVV10": -0.13, "PBEsol": -0.13, "rev-vdW-DF2": -0.16, "RPBE": -0.11}, {"member": "Re(0001)", "r²SCAN+rVV10": 0.11, "PBEsol": 0.1, "rev-vdW-DF2": 0.09, "RPBE": 0.13}, {"member": "Rh(100)", "r²SCAN+rVV10": 0.02, "PBEsol": -0.05, "rev-vdW-DF2": -0.06, "RPBE": -0.01}, {"member": "Rh(110)", "note": "Its own record lists doubts.", "r²SCAN+rVV10": 0.46, "PBEsol": 0.41, "rev-vdW-DF2": 0.4, "RPBE": 0.47}, {"member": "Rh(111)", "note": "Its own record lists doubts.", "r²SCAN+rVV10": 0.13, "PBEsol": 0.07, "rev-vdW-DF2": 0.04, "RPBE": 0.1}, {"member": "Ru(0001)", "r²SCAN+rVV10": 0.13, "PBEsol": 0.08, "rev-vdW-DF2": 0.07, "RPBE": 0.13}, {"member": "Ta(100)", "r²SCAN+rVV10": 0.24, "PBEsol": 0.21, "rev-vdW-DF2": 0.2, "RPBE": 0.22}, {"member": "Ta(110)", "note": "Its own record lists doubts.", "r²SCAN+rVV10": 0.08, "PBEsol": 0.02, "rev-vdW-DF2": 0.0, "RPBE": 0.05}, {"member": "TiN(111), with a full layer of O in the places of the next N", "r²SCAN+rVV10": -0.52, "PBEsol": -0.39, "rev-vdW-DF2": -0.41, "RPBE": -0.43}, {"member": "V(100)", "note": "Its own record lists doubts.", "r²SCAN+rVV10": 0.17, "PBEsol": 0.22, "rev-vdW-DF2": 0.21, "RPBE": 0.21}, {"member": "W(100)", "note": "Its own record lists doubts.", "r²SCAN+rVV10": 0.02, "PBEsol": -0.01, "rev-vdW-DF2": -0.02, "RPBE": 0.03}, {"member": "W(110)", "r²SCAN+rVV10": 0.04, "PBEsol": 0.07, "rev-vdW-DF2": 0.06, "RPBE": 0.09}, {"member": "Zr(0001)", "note": "Its own record lists doubts.", "r²SCAN+rVV10": 0.16, "PBEsol": 0.12, "rev-vdW-DF2": 0.12, "RPBE": 0.13}, {"member": "bare MgO(100)", "r²SCAN+rVV10": -0.2, "PBEsol": -0.45, "rev-vdW-DF2": -0.42}, {"member": "bare TaC(100)", "r²SCAN+rVV10": -0.2, "PBEsol": -0.22, "rev-vdW-DF2": -0.23, "RPBE": -0.22}, {"member": "bare TiC(100)", "r²SCAN+rVV10": -0.25, "PBEsol": -0.34, "rev-vdW-DF2": -0.34, "RPBE": -0.32}, {"member": "bare TiN(100)", "r²SCAN+rVV10": -0.2, "PBEsol": -0.21, "rev-vdW-DF2": -0.22, "RPBE": -0.22}, {"member": "bare TiN(111), ending in Ti", "note": "Its own record lists doubts.", "r²SCAN+rVV10": 0.03, "PBEsol": -0.05, "rev-vdW-DF2": -0.04, "RPBE": -0.02}, {"member": "bare WC(0001), ending in W", "r²SCAN+rVV10": -0.05, "PBEsol": -0.02, "rev-vdW-DF2": -0.02, "RPBE": 0.01}, {"member": "bare ZrN(100)", "r²SCAN+rVV10": -0.26, "PBEsol": -0.23, "rev-vdW-DF2": -0.26, "RPBE": -0.26}, {"member": "bare cubic TaN(100)", "note": "Its own record lists doubts.", "r²SCAN+rVV10": -0.19, "PBEsol": -0.19, "rev-vdW-DF2": -0.18, "RPBE": -0.14}, {"member": "bare θ-TaN(0001), ending in Ta", "note": "Its own record lists doubts.", "r²SCAN+rVV10": 0.03, "PBEsol": 0.01, "rev-vdW-DF2": 0.01, "RPBE": 0.02}, {"member": "monolayer MoS₂", "r²SCAN+rVV10": -0.06, "PBEsol": 0.0, "rev-vdW-DF2": -0.04}, {"member": "monolayer WSe₂", "r²SCAN+rVV10": -0.07, "PBEsol": -0.03, "rev-vdW-DF2": -0.06}], "agreement": {"margin": 0.04, "PBEsol against r²SCAN+rVV10": {"on_each_member's_sign": {"agree": 31, "disagree": 0, "too_close_to_tell": 18}, "on_each_pair's_order": {"agree": 945, "disagree": 12, "too_close_to_tell": 219}, "mean_difference": -0.0314, "mean_absolute_difference_as_percent_of_the_mean_size": 31.2, "mean_absolute_difference_in_changes_between_members_as_percent_of_their_mean_size": 26.8}, "rev-vdW-DF2 against r²SCAN+rVV10": {"on_each_member's_sign": {"agree": 32, "disagree": 0, "too_close_to_tell": 17}, "on_each_pair's_order": {"agree": 960, "disagree": 8, "too_close_to_tell": 208}, "mean_difference": -0.0394, "mean_absolute_difference_as_percent_of_the_mean_size": 31.3, "mean_absolute_difference_in_changes_between_members_as_percent_of_their_mean_size": 24.2}, "RPBE against r²SCAN+rVV10": {"on_each_member's_sign": {"agree": 34, "disagree": 0, "too_close_to_tell": 12}, "on_each_pair's_order": {"agree": 860, "disagree": 2, "too_close_to_tell": 173}, "mean_difference": -0.005, "mean_absolute_difference_as_percent_of_the_mean_size": 17.2, "mean_absolute_difference_in_changes_between_members_as_percent_of_their_mean_size": 16.4}}}, {"quantity": "the first layer buried under the substrate's top one, over lying on it, in eV per atom", "methods_and_checks": ["Slab DFT in our DFT code, on pseudomorphic layers in the face's smallest cell, whose stacking r²SCAN+rVV10 chose and each method relaxed (VASP's values are single points). A negative first layer wets. This method missed our own mark against measurements. In r²SCAN+rVV10 the first layer's sign gave the observed growth in 29 of 35 pairs, and wrongly said 'wets' in 1 and 'does not wet' in 5, while guessing that metals alone are wetted gets 29. Most of the latter misses are cobalt's. Real growth needn't be in equilibrium, and no nitride or carbide was among those pairs. On twelve of their own faces, metals' layers, which should be zero, were within 0.04 eV of it (about 1% of their cohesive energies). The smallest cell can hold a layer that isn't stable. "], "members": [{"member": "Ag(100)", "r²SCAN+rVV10": -0.58, "PBEsol": -0.71, "rev-vdW-DF2": -0.73, "RPBE": -0.76}, {"member": "Ag(110)", "r²SCAN+rVV10": -0.43, "PBEsol": -0.55, "rev-vdW-DF2": -0.57, "RPBE": -0.6}, {"member": "Ag(111)", "r²SCAN+rVV10": -0.47, "PBEsol": -0.58, "rev-vdW-DF2": -0.59, "RPBE": -0.62}, {"member": "Al(100)", "r²SCAN+rVV10": -0.9, "PBEsol": -0.89, "rev-vdW-DF2": -0.93, "RPBE": -0.81}, {"member": "Al(110)", "r²SCAN+rVV10": -1.1, "PBEsol": -1.09, "rev-vdW-DF2": -1.11, "RPBE": -1.01, "r²SCAN+rVV10 in VASP": -1.09}, {"member": "Al(111)", "r²SCAN+rVV10": -0.85, "PBEsol": -0.86, "rev-vdW-DF2": -0.87, "RPBE": -0.79}, {"member": "Au(100)", "r²SCAN+rVV10": -1.2, "PBEsol": -1.32, "rev-vdW-DF2": -1.35, "RPBE": -1.34}, {"member": "Au(110)", "r²SCAN+rVV10": -0.68, "PBEsol": -0.8, "rev-vdW-DF2": -0.81, "RPBE": -0.83}, {"member": "Au(111)", "r²SCAN+rVV10": -0.9, "PBEsol": -0.99, "rev-vdW-DF2": -1.0, "RPBE": -1.03}, {"member": "Fe(100)", "note": "Its own record lists doubts.", "r²SCAN+rVV10": 0.27, "PBEsol": 0.3, "rev-vdW-DF2": 0.21, "RPBE": 0.14}, {"member": "Hf(0001)", "note": "Its own record lists doubts.", "r²SCAN+rVV10": 0.05, "PBEsol": -0.1, "rev-vdW-DF2": -0.1, "RPBE": -0.03}, {"member": "Ir(100)", "r²SCAN+rVV10": -0.81, "PBEsol": -0.82, "rev-vdW-DF2": -0.92, "RPBE": -0.94}, {"member": "Ir(110)", "r²SCAN+rVV10": -0.23, "PBEsol": -0.21, "rev-vdW-DF2": -0.31, "RPBE": -0.36}, {"member": "Ir(111)", "r²SCAN+rVV10": -1.03, "PBEsol": -0.94, "rev-vdW-DF2": -0.98, "RPBE": -1.02}, {"member": "Mg(0001)", "note": "Its own record lists doubts.", "r²SCAN+rVV10": -0.51, "PBEsol": -0.57, "rev-vdW-DF2": -0.56, "RPBE": -0.49}, {"member": "Mo(100)", "note": "Its own record lists doubts.", "r²SCAN+rVV10": 0.97, "PBEsol": 1.04, "rev-vdW-DF2": 0.97, "RPBE": 0.95}, {"member": "Mo(110)", "note": "Its own record lists doubts.", "r²SCAN+rVV10": 0.22, "PBEsol": 0.19, "rev-vdW-DF2": 0.17, "RPBE": 0.15}, {"member": "Nb(100)", "r²SCAN+rVV10": 0.63, "PBEsol": 0.63, "rev-vdW-DF2": 0.58, "RPBE": 0.59}, {"member": "Nb(110)", "r²SCAN+rVV10": 0.25, "PBEsol": 0.15, "rev-vdW-DF2": 0.15, "RPBE": 0.17}, {"member": "Os(0001)", "r²SCAN+rVV10": -0.24, "PBEsol": -0.19, "rev-vdW-DF2": -0.24, "RPBE": -0.28}, {"member": "Pd(100)", "note": "Its own record lists doubts.", "r²SCAN+rVV10": -1.31, "PBEsol": -1.41, "rev-vdW-DF2": -1.43, "RPBE": -1.45}, {"member": "Pd(110)", "note": "Its own record lists doubts.", "r²SCAN+rVV10": -0.72, "PBEsol": -0.83, "rev-vdW-DF2": -0.86, "RPBE": -0.89}, {"member": "Pd(111)", "note": "Its own record lists doubts.", "r²SCAN+rVV10": -1.13, "PBEsol": -1.21, "rev-vdW-DF2": -1.21, "RPBE": -1.21}, {"member": "Pt(100)", "r²SCAN+rVV10": -1.75, "PBEsol": -1.79, "rev-vdW-DF2": -1.83, "RPBE": -1.83}, {"member": "Pt(110)", "note": "Its own record lists doubts.", "r²SCAN+rVV10": -0.64, "PBEsol": -0.71, "rev-vdW-DF2": -0.76, "RPBE": -0.81}, {"member": "Pt(111)", "note": "Its own record lists doubts.", "r²SCAN+rVV10": -1.48, "PBEsol": -1.5, "rev-vdW-DF2": -1.5, "RPBE": -1.51}, {"member": "Re(0001)", "r²SCAN+rVV10": 0.06, "PBEsol": 0.11, "rev-vdW-DF2": 0.07, "RPBE": 0.04}, {"member": "Rh(100)", "r²SCAN+rVV10": -0.95, "PBEsol": -0.94, "rev-vdW-DF2": -1.01, "RPBE": -1.06}, {"member": "Rh(110)", "note": "Its own record lists doubts.", "r²SCAN+rVV10": -0.48, "PBEsol": -0.42, "rev-vdW-DF2": -0.48, "RPBE": -0.55}, {"member": "Rh(111)", "note": "Its own record lists doubts.", "r²SCAN+rVV10": -0.99, "PBEsol": -0.96, "rev-vdW-DF2": -0.99, "RPBE": -1.04}, {"member": "Ru(0001)", "r²SCAN+rVV10": -0.4, "PBEsol": -0.32, "rev-vdW-DF2": -0.37, "RPBE": -0.43}, {"member": "Ta(100)", "r²SCAN+rVV10": 0.87, "PBEsol": 0.8, "rev-vdW-DF2": 0.73, "RPBE": 0.78}, {"member": "Ta(110)", "note": "Its own record lists doubts.", "r²SCAN+rVV10": 0.49, "PBEsol": 0.36, "rev-vdW-DF2": 0.33, "RPBE": 0.36}, {"member": "V(100)", "note": "Its own record lists doubts.", "r²SCAN+rVV10": 0.68, "PBEsol": 0.89, "rev-vdW-DF2": 0.84, "RPBE": 0.8}, {"member": "W(100)", "note": "Its own record lists doubts.", "r²SCAN+rVV10": 1.63, "PBEsol": 1.52, "rev-vdW-DF2": 1.42, "RPBE": 1.47}, {"member": "W(110)", "r²SCAN+rVV10": 0.52, "PBEsol": 0.43, "rev-vdW-DF2": 0.39, "RPBE": 0.41}, {"member": "Zr(0001)", "note": "Its own record lists doubts.", "r²SCAN+rVV10": -0.07, "PBEsol": -0.19, "rev-vdW-DF2": -0.18, "RPBE": -0.12}], "agreement": {"margin": 0.04, "PBEsol against r²SCAN+rVV10": {"on_each_member's_sign": {"agree": 36, "disagree": 1}, "on_each_pair's_order": {"agree": 634, "disagree": 4, "too_close_to_tell": 28}, "mean_difference": -0.0343, "mean_absolute_difference_as_percent_of_the_mean_size": 10.2, "mean_absolute_difference_in_changes_between_members_as_percent_of_their_mean_size": 10.6}, "rev-vdW-DF2 against r²SCAN+rVV10": {"on_each_member's_sign": {"agree": 36, "disagree": 1}, "on_each_pair's_order": {"agree": 638, "disagree": 2, "too_close_to_tell": 26}, "mean_difference": -0.0708, "mean_absolute_difference_as_percent_of_the_mean_size": 11.8, "mean_absolute_difference_in_changes_between_members_as_percent_of_their_mean_size": 9.5}, "RPBE against r²SCAN+rVV10": {"on_each_member's_sign": {"agree": 35, "disagree": 0, "too_close_to_tell": 2}, "on_each_pair's_order": {"agree": 628, "disagree": 6, "too_close_to_tell": 32}, "mean_difference": -0.0741, "mean_absolute_difference_as_percent_of_the_mean_size": 13.3, "mean_absolute_difference_in_changes_between_members_as_percent_of_their_mean_size": 10.2}}}]}